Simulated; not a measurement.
{"film": "amorphous InGaZnO₄ (cooled at 3 K/ps)", "defect": "one added F", "series": "Added F atoms in amorphous InGaZnO₄ (cooled at 3 K/ps), from site to site", "method": "Plane-wave PAW DFT in our DFT code, at the one k-point (¼, ¼, ¼) and at the film's own fixed lattice. r²SCAN found the structures, with the middle of a smooth cutoff at 330 eV in the searches and then at 540 eV. HSE06, DD-PBE0 and HISS are single points at those structures, at 510 eV. DD-PBE0 has 1/ε∞ = 0.275 of exact exchange, by the film's calculated ε∞, and HISS is a double range-separated hybrid. An even number of electrons was relaxed without spin, and then tested for a lower magnetic state in r²SCAN, but not in the hybrids. \"HSE06, relaxed\" is no single point, but has each structure converged again in HSE06. At each charge DFT relaxed starting structures about the site. Where a first round of those gave a form of the wanted sort, with an even number of electrons, a learned potential proposed more. The lowest form of that sort was taken, which needn't be the lowest in the cell. Where hops were searched, it then settled, step by step, into any lower minimum that it reaches with its charge kept, either over less than 0.2 eV or, if that minimum is no hop away, by a way no higher than its lowest hop. The film wasn't annealed about it. Only the ion F⁻ was searched, between the film's atoms or in the place of an O that it pushes out. The first starts lay within about 3.5 Å of the chosen O, and were followed wherever they relaxed to. A hop moves the defect by over 1.5 Å, or changes which anions are bonded to each other. It keeps its charge all the way, and in r²SCAN has a barrier back of at least 0.15 eV. Ways on which the charge leaves for a band weren't aimed at, and don't count. A move of under 2.5 Å counts only if the ion both loses a metal and gains one. Changing places with an O was hardly searched. A hop may only cross the void that it's in, and leaving that can take several times as much, so the lowest doesn't show how mobile it is. A hop's barrier is r²SCAN's highest saddle over the start, with no zero-point energy or correction for images. Where it has several, those within 0.1 eV of that one were tested too, and some lower ones, as where its prefactor is large. Its rate adds the waiting time over any of them that lengthens the wait by a quarter or more in some method. An untested one may still be the slowest. A rate is along that one way, and counts no time in any minimum but the start. A hop's end may fall further. A single hop may be undone, so these aren't the activation energies of diffusion. Climbing-image nudged elastic bands (NEBs) ran towards the likeliest neighbouring minima. A saddle was sought at each hump, and any that converged was relaxed down both sides, until saddles, or NEBs with no hump, joined the two ends, or a few rounds had run. The lowest hops found are given, with each sort of end in turn. Rates are from harmonic transition-state theory with quantum modes and no thermal expansion, times Skodje and Truhlar's tunnelling factor for a parabolic barrier. A prefactor is one saddle's rate divided by exp(−barrier/kT), so it includes the zero-point energy, which the barrier leaves out. Every method's rate has r²SCAN's prefactor, in which any other mode within 15 cm⁻¹ of zero counts as 15. The modes are the whole cell's, at the lower cutoff. Structures and charges are r²SCAN's. A way that was still unjoined after a few rounds of NEBs was dropped, unless those put it under every joined hop, in which case more were run. In, Ga and Zn count as bonded to O, F or N within 2.65, 2.35 and 2.5 Å, and to Cl within 0.35 more. Two anions are bonded within 2.1 Å, or 2.3 with Cl. A metal's count of O leaves out an added O₂. Its bond to O is broken or made if it passes that length by 0.15 Å on both sides.", "film's_making": "The film is modelled by 8 cubic, periodic and stoichiometric cells of 168 atoms, with no surface and no hydrogen of their own. A learned potential cooled each from a melt, at 3 K/ps from 1,900 to 700 K, at no pressure. r²SCAN relaxed the cells to zero pressure, though a cube keeps a shear stress of about 1 GPa, and aged them: it put a vacancy (neutral, and +2) or a proton at each O, or a hydride beside each metal atom, relaxed, undid that and relaxed again, and kept any form that was over 0.04 eV lower with no O–O or metal–metal bond. A wider search can still find lower ones. A sputtered or ALD film isn't made so, and its structure may differ.", "known_errors": "At 14 sites of seven such defects in two compositions, r²SCAN's search was repeated with about twice the starts and paths. Two, of F and Cl in an O's place, found lower starts and hadn't ended. Of the others' 14 lowest barriers, eight stayed within 0.05 eV, and six fell, by 3 to 23%, so a lower hop is often missed. Converged again in cells four times as large, in r²SCAN at the lower cutoff, 13 barriers moved by 0.06 eV (root mean square; 4% of their mean), and one of them by about 20%. Another, which moves 26 atoms, didn't converge there. At the same structures, 94 r²SCAN barriers, none of them O₂'s, differed in VASP by 0.05 eV (root mean square; 4% of their mean), and the oxide ion's by 9%. Against the RPA at the same structures, 131 barriers of F, Cl, N₂ and the oxide ion differed by 8% in r²SCAN, 4% in HSE06, 5% in DD-PBE0 and 14% in HISS (root mean squares, over their mean of 1.3 eV). These defects' prefactors weren't tested, and nor was the harmonic approximation.", "lab_check": "We know of no measured barrier or rate that is surely this defect's, so these values are unchecked.", "cell": {"atoms": "In24 Ga24 Zn24 O96", "side_Å": 12.85, "film's_density_g/cm³": 5.88}, "site": "cell 3, site 72, an O that was chosen at random, apart from its cell's others", "charges": [{"charge": "−1", "start": {"it_is": "a fluoride ion", "its_anions": [{"atom": "F", "its_metals_(and_how_many_O_each_has)": "In at 2.12 Å (5 O), In at 2.22 Å (5 O)", "Bader_charge_e": -0.8}]}, "search": "21 relaxations at neighbouring places, 15 NEBs and 15 saddles, some of which may be the same", "hops": [{"hop": "F moves to another place", "its_move_Å": 2.86, "its_metals": {"kept": "In", "lost": "In", "gained": "InGa"}, "saddles_on_the_way": 1, "film's_change": {"furthest_move": "F by 2.86 Å", "move_over_0.5_Å": "1 F and 1 O", "bonds_made": "1 In–O and 1 Ga–O"}, "saddle": {"its_unstable_mode_moves_most": "F", "its_anions": [{"atom": "F", "its_metals_(and_how_many_O_each_has)": "In at 2.08 Å (5 O)", "Bader_charge_e": -0.81}], "atoms_within_3.5_Å_of_the_moving_F_xyz": "F 0.00 0.00 0.00; In -1.46 -1.47 0.21; O 1.12 2.14 -0.51; Ga 1.73 1.46 1.08; Ga 1.65 0.91 -1.74; O 2.20 -0.37 1.38; O 0.52 -2.52 0.53; Ga 2.15 -1.72 -0.01; O -2.71 -0.01 -0.58; O -1.28 -1.01 2.38; O 0.43 0.27 -2.93; Zn -0.67 2.82 -0.81; O 2.66 -0.60 -1.39; O -1.68 2.51 0.92; In -1.06 1.23 2.77; O 0.74 2.15 2.42; O -1.26 -2.56 -1.75", "imaginary_wavenumber_cm⁻¹": 88}, "end": {"it_is": "a fluoride ion", "its_anions": [{"atom": "F", "its_metals_(and_how_many_O_each_has)": "Ga at 2.12 Å (5 O), In at 2.27 Å (5 O), In at 2.37 Å (5 O)", "Bader_charge_e": -0.81}]}, "end_over_the_start_eV": {"r²SCAN": 0.23, "HSE06": 0.36, "DD-PBE0": 0.4, "HISS": 0.65, "HSE06, relaxed": 0.37}, "barrier_eV": {"r²SCAN": 0.5, "HSE06": 0.6, "DD-PBE0": 0.64, "HISS": 0.87, "HSE06, relaxed": 0.6}, "barrier's_range_across_methods": {"eV": 0.36, "percent_of_their_mean": 57}, "zero-point_change_eV": -0.06, "rates": {"100 °C": {"prefactor_THz": 3.2, "log10_of_the_rate_per_second": {"r²SCAN": 5.7, "HSE06": 4.5, "DD-PBE0": 3.9, "HISS": 0.8, "HSE06, relaxed": 4.4}, "range_in_decades": 4.9}, "250 °C": {"prefactor_THz": 2.3, "log10_of_the_rate_per_second": {"r²SCAN": 7.5, "HSE06": 6.6, "DD-PBE0": 6.2, "HISS": 4.0, "HSE06, relaxed": 6.6}, "range_in_decades": 3.5}, "400 °C": {"prefactor_THz": 2.0, "log10_of_the_rate_per_second": {"r²SCAN": 8.5, "HSE06": 7.8, "DD-PBE0": 7.5, "HISS": 5.8, "HSE06, relaxed": 7.8}, "range_in_decades": 2.7}}}, {"hop": "F changes places with an O", "its_move_Å": 3.14, "its_metals": {"kept": "In", "lost": "In", "gained": "In2"}, "saddles_on_the_way": 2, "film's_change": {"furthest_move": "F by 3.14 Å", "move_over_0.5_Å": "1 F and 1 O", "bonds_broken": "1 In–O", "bonds_made": "1 In–O"}, "saddle": {"its_unstable_mode_moves_most": "F", "its_anions": [{"atom": "F", "its_metals_(and_how_many_O_each_has)": "In at 2.09 Å (5 O), In at 2.16 Å (5 O)", "Bader_charge_e": -0.79}], "atoms_within_3.5_Å_of_the_moving_F_xyz": "F 0.00 0.00 0.00; In -0.71 -0.51 1.90; In 1.20 -0.37 -1.75; O 2.34 0.62 -0.20; O -2.16 -1.16 0.52; O -0.17 2.01 1.88; O -0.36 -2.03 -1.91; O 0.16 1.14 -2.69; In 1.56 2.35 0.77; Zn -0.80 2.41 -1.61; Ga -1.81 -2.37 -0.77; O -1.80 2.80 -0.06; O -0.13 -2.44 2.40; In 3.24 -1.12 0.54; O -2.77 0.99 -1.87", "imaginary_wavenumber_cm⁻¹": 73}, "end": {"it_is": "a fluoride ion", "its_anions": [{"atom": "F", "its_metals_(and_how_many_O_each_has)": "In at 2.22 Å (5 O), In at 2.30 Å (5 O), In at 2.38 Å (5 O)", "Bader_charge_e": -0.81}]}, "end_over_the_start_eV": {"r²SCAN": 0.3, "HSE06": 0.35, "DD-PBE0": 0.37, "HISS": 0.48, "HSE06, relaxed": 0.35}, "barrier_eV": {"r²SCAN": 1.12, "HSE06": 1.16, "DD-PBE0": 1.18, "HISS": 1.3, "HSE06, relaxed": 1.14}, "barrier's_range_across_methods": {"eV": 0.18, "percent_of_their_mean": 15}, "zero-point_change_eV": -0.03, "rates": {"100 °C": {"prefactor_THz": 8.5, "log10_of_the_rate_per_second": {"r²SCAN": -2.2, "HSE06": -2.7, "DD-PBE0": -3.0, "HISS": -4.6, "HSE06, relaxed": -2.5}, "range_in_decades": 2.4}, "250 °C": {"prefactor_THz": 7.6, "log10_of_the_rate_per_second": {"r²SCAN": 2.1, "HSE06": 1.7, "DD-PBE0": 1.5, "HISS": 0.4, "HSE06, relaxed": 1.9}, "range_in_decades": 1.7}, "400 °C": {"prefactor_THz": 7.3, "log10_of_the_rate_per_second": {"r²SCAN": 4.5, "HSE06": 4.2, "DD-PBE0": 4.1, "HISS": 3.1, "HSE06, relaxed": 4.3}, "range_in_decades": 1.4}}}], "barriers_of_the_other_hops_that_were_found,_in_r²SCAN_at_the_lower_cutoff_eV": [1.67, 1.78, 1.87, 2.43]}], "note_on_the_runs": "A run of rough relaxations has up to four, with the time of all and the steps of the longest.", "run_times": ["rough r²SCAN relaxations of a search, in our DFT code, 6 runs (169 atoms): 345 to 896 s each on 4 vCPUs (AMD EPYC, Intel Xeon).", "rough r²SCAN bands, with their saddles and descents, in our DFT code, 15 runs (169 atoms): 738 to 7,640 s each on 4 vCPUs (AMD EPYC, Intel Xeon).", "r²SCAN saddle search and single point, in our DFT code, 2 runs (169 atoms): 462 to 611 s each on 8 vCPUs (Intel Xeon).", "single points in HSE06, DD-PBE0, HISS, with the search for lower states, in our DFT code, 4 runs (169 atoms): 42 to 61 s each on one H100.", "HSE06 saddle search and single point, in our DFT code, 2 runs (169 atoms): 32 to 35 s each on one H100.", "r²SCAN relaxation and single point, in our DFT code, 2 runs (169 atoms): 418 to 433 s each on 8 vCPUs (Intel Xeon).", "HSE06 relaxation and single point, in our DFT code, 2 runs (169 atoms): 24 to 25 s each on one H100.", "the whole cell's rough r²SCAN force constants, by finite differences, in our DFT code, 3 runs (169 atoms): 209 to 220 s each on one H100."]}